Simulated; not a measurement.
{"title": "Diffusion of Cl through CoAl, as an interstitial", "series": ["Cl in intermetallic compounds, between the sites", "Light impurities in CoAl, between the sites"], "method": "Plane-wave PAW DFT in VASP 6.6.1, in a neutral periodic cell of the ideal crystal, of fixed size, with no spin–orbit coupling. The supercells have no spin, though PBEsol tested the guest's main structures for a moment. The learned potentials PET-MAD-S 1.6 and PET-OMat-S 1.0 proposed structures and shaped the optimiser's steps, and give none of the values. r²SCAN relaxed them with quicker settings: a coarse 2×2×2 k-mesh, a smearing of 0.2 eV, a cutoff of 400 eV, and softer PAW datasets, some with fewer semicore shells. Those also gave the guest's force constants, by central differences with the host held still. Its final energies are single points at 500 eV, with the recommended or harder datasets, on a 5×5×5 mesh in the coarse mesh's density (Harris's energy), extrapolated from a smearing of 0.1 eV to none. For those each structure was given any symmetry that it had within 0.1 Å, and stretched to those datasets' lattice, which was relaxed at 800 eV. r²SCAN+rVV10, PBEsol and RPBE gave single points at those structures on the coarse mesh, stretched to each one's own lattice (for r²SCAN+rVV10 only to first order, by the pressure), and take r²SCAN's correction for the mesh and its force constants. Each relaxed its own gases and elements.", "search": "Between them the potentials found 7 forms and tried 76 paths. r²SCAN's runs on those that could matter numbered 4 for single points, 1 for relaxations and 2 for searches for saddles. Each new saddle that converged was followed down to its ends. Twenty random cases were searched again, harder and from another seed but with the same potentials. They gave no path that was over 0.02 eV (1%) lower. The guest may push out a host atom that stays near, but the crystal has no other defect. In a real film, grain boundaries are often much faster than the lattice.", "definitions": "A migration barrier is the highest saddle of the lowest path found on which the guest can travel without end in those directions, over its lowest form. Directions are on the conventional cell's three axes. The diffusivity is a lone interstitial's, from harmonic transition-state theory for each hop found, summed over the crystal's network of them. It counts only the guest's own vibrations, and leaves out the host's, tunnelling, recrossing, expansion, melting and changes of phase. The theory fails where a barrier is under a few kT, and an error of 0.1 eV is 0.75 decades at 400 °C. The activation energy and D₀ are those of the tangent to ln D against 1/kT. The permeability is the interstitials' steady flux times a film's thickness, with 1 bar of each named gas on one side and no guest on the other. It assumes a dilute solution, surfaces in equilibrium with the gases, and that no compound of the guest forms, so under a reactive gas it's only a coefficient, to be scaled down to the guest's real activity. A relaxation volume is the defect's swelling of the crystal at a fixed shape: the rise in the cell's pressure times its volume, over the bulk modulus for an even scaling of the perfect crystal. A free crystal's can differ much where the crystal is anisotropic or its atoms shift under pressure, and a small one even in sign. The strain energy is roughly what the even swelling would release, and hasn't been taken off.", "known_errors": "We found no sound measurement for this sort of guest and host, so these values are unchecked. In tests, a still finer mesh moved barriers by up to 0.04 eV (3%) in eight cases, harder datasets at 600 eV by up to 0.01 eV (1%) in six, and a self-consistent density by as much in five. The fine mesh's own correction can be 0.2 eV (about 10%), so the path that the coarse one chose may not be quite the lowest. The cell's size wasn't tested. Relaxation volumes come from the coarse mesh, and were up to 12% off for five interstitials, and probably about 20% for copper's vacancy, though one doubtful test gave 50%. A hop that seemed to lie well under the highest had only one single point, which can miss its top.", "doubts": ["In tests with spin in another program, r²SCAN gave this crystal moments, alone or around a vacancy, which are probably an error of that functional. These runs leave them out.", "Some of these results are doubtful; see the notes after them."], "host": {"name": "CoAl", "structure": "CsCl type", "space_group": "Pm-3m (221)", "r²SCAN lattice constants, Å": [2.822, 2.822, 2.822], "r²SCAN bulk modulus, under a uniform stretch with no relaxation, GPa": 198, "supercell": "108 sites, about 12 Å or more from their images", "formation energy, eV per atom": {"r²SCAN": -0.57, "r²SCAN+rVV10": -0.56, "PBEsol": -0.63, "RPBE": -0.58}, "r²SCAN mean Bader charges, e": {"Co": -2.05, "Al": 2.05}}, "traps": "In r²SCAN, the Al vacancy binds this guest by 5.49 eV. In r²SCAN, the Co vacancy binds this guest by 3.91 eV. With vacancies in equilibrium, r²SCAN has at most about 10^-22 of the guests as interstitials at 400 °C. So a measured diffusivity would be that much lower, unless the guest moves faster with vacancies, which wasn't calculated. Such traps lower the effective diffusivity, but not the steady permeation by interstitials.", "values": {"migration barrier in all three dimensions, eV": {"static": {"r²SCAN": 0.31, "r²SCAN+rVV10": 0.31, "PBEsol": 0.31, "RPBE": 0.27}, "with zero-point energies": {"r²SCAN": 0.29, "r²SCAN+rVV10": 0.3, "PBEsol": 0.29, "RPBE": 0.26}}, "agreement": "r²SCAN, r²SCAN+rVV10, PBEsol and RPBE put the lowest static barrier from 0.27 to 0.31 eV, a spread of 13% of r²SCAN's value.", "diffusivity": {"log₁₀ D, with D in m²/s": {"100 °C": {"r²SCAN": -11.1, "r²SCAN+rVV10": -11.1, "PBEsol": -11.1, "RPBE": -10.6}, "400 °C": {"r²SCAN": -9.2, "r²SCAN+rVV10": -9.3, "PBEsol": -9.2, "RPBE": -9.0}, "800 °C": {"r²SCAN": -8.4, "r²SCAN+rVV10": -8.4, "PBEsol": -8.4, "RPBE": -8.3}}, "activation energy at 400 °C, eV": {"r²SCAN": 0.3, "r²SCAN+rVV10": 0.31, "PBEsol": 0.3, "RPBE": 0.26}, "log₁₀ D₀ at 400 °C, with D₀ in m²/s": {"r²SCAN": -7.0, "r²SCAN+rVV10": -7.0, "PBEsol": -7.0, "RPBE": -7.0}}, "log₁₀ of the permeability, in atoms m⁻¹ s⁻¹": {"under Cl₂": {"100 °C": {"r²SCAN": -91.1, "r²SCAN+rVV10": -89.4, "PBEsol": -77.7, "RPBE": -81.5}, "400 °C": {"r²SCAN": -42.6, "r²SCAN+rVV10": -41.7, "PBEsol": -35.2, "RPBE": -37.3}, "800 °C": {"r²SCAN": -20.1, "r²SCAN+rVV10": -19.5, "PBEsol": -15.5, "RPBE": -16.8}}, "under HCl and H₂": {"100 °C": {"r²SCAN": -104.4, "r²SCAN+rVV10": -102.6, "PBEsol": -90.5, "RPBE": -94.0}, "400 °C": {"r²SCAN": -50.2, "r²SCAN+rVV10": -49.2, "PBEsol": -42.5, "RPBE": -44.4}, "800 °C": {"r²SCAN": -25.0, "r²SCAN+rVV10": -24.4, "PBEsol": -20.2, "RPBE": -21.4}}}}, "the lowest form, in r²SCAN": {"form": "The guest lies 1.56 Å from the nearest site, which is one of Al.", "guest's nearest atoms' distances, Å": {"Co": [1.98, 1.98, 2.53, 2.53], "Al": [2.06, 2.06]}, "guest's Bader charge, e": -1.23, "guest's Bader volume, Å³": 14.0, "quanta of the guest's vibrations, meV": [41, 56, 57], "relaxation volume, Å³": 25.2, "strain energy of the fixed cell, eV": 0.32, "atoms around the guest (x y z from it, Å)": "Co 0.85 -1.79 0.00; Co 0.85 1.79 0.00; Al -0.84 0.00 1.88; Al -0.84 0.00 -1.88; Co -2.08 1.44 0.00; Co -2.08 -1.44 0.00; Al 2.20 0.00 -1.44; Al 2.20 0.00 1.44; Co 0.76 1.44 2.85; Co 0.76 -1.44 2.85; Co 0.76 1.44 -2.85; Co 0.76 -1.44 -2.85; Al -0.68 -2.87 -1.45; Al -0.68 -2.87 1.45; Al -0.68 2.87 -1.45; Al -0.68 2.87 1.45"}, "the highest saddle for travel in all three dimensions, in r²SCAN": {"on a hop in which": "the guest moves 1.06 Å", "form": "The guest lies 1.48 Å from the nearest site, which is one of Co.", "guest's nearest atoms' distances, Å": {"Co": [1.95, 1.95], "Al": [2.04, 2.25, 2.25]}, "guest's Bader charge, e": -1.29, "guest's Bader volume, Å³": 14.4, "quanta of the guest's vibrations across the path, meV": [53, 66], "relaxation volume, Å³": 25.7, "strain energy of the fixed cell, eV": 0.34, "atoms around the guest (x y z from it, Å)": "Co 0.39 -1.87 0.39; Co 0.39 1.87 0.39; Al -1.45 0.00 -1.45; Al -1.18 0.00 1.92; Al 1.92 0.00 -1.18; Al 1.80 0.00 1.80; Co -2.51 1.45 0.33; Co -2.51 -1.45 0.33; Co 0.33 1.45 -2.51; Co 0.33 -1.45 -2.51; Al -1.12 -2.88 -1.12; Al -1.12 2.88 -1.12; Co 0.33 1.43 3.15; Co 0.33 -1.43 3.15; Co 3.15 1.43 0.33; Co 3.15 -1.43 0.33"}, "path": {"about": "These hops can be repeated without end, with any steps between forms that differ by under 0.35 Å, which are taken to have no barrier and aren't listed. Energies here are r²SCAN's with the quicker settings, which can be 0.1 eV or more off, over form A, which is the lowest. A form with no energy wasn't fully relaxed in DFT, and its shape may be a learned potential's.", "forms": {"A": {"energy, eV": 0.0, "form": "The guest lies 1.56 Å from the nearest site, which is one of Al.", "guest's nearest atoms' distances, Å": {"Co": [1.98, 1.98, 2.53, 2.53], "Al": [2.06, 2.06]}}}, "hops": [{"from": "A", "to": "A", "in which": "the guest moves 0.93 Å", "top, eV": 0.14}, {"from": "A", "to": "A", "in which": "the guest moves 1.06 Å", "top, eV": 0.29}]}, "notes_on_the_results": {"doubts": ["The fixed cell holds 0.32 eV of strain with the lowest interstitial, and in a larger one its energy would probably be lower by half of that or more.", "The fixed cell holds 0.34 eV of strain with the highest saddle, and in a larger one its energy would probably be lower by half of that or more."]}, "run_times": ["a perfect crystal, relaxed in r²SCAN in VASP, 4 runs (1 to 2 atoms): 50 to 189 s each on 32 vCPUs (AMD EPYC, Intel Xeon).", "a perfect crystal, relaxed in PBEsol in VASP, 3 runs (1 to 2 atoms): 21 to 140 s each on 32 vCPUs (AMD EPYC).", "a perfect crystal, relaxed in RPBE in VASP, 3 runs (1 to 2 atoms): 27 to 172 s each on 32 vCPUs (AMD EPYC).", "a perfect crystal, relaxed in r²SCAN+rVV10 in VASP, 3 runs (1 to 2 atoms): 52 to 237 s each on 32 vCPUs (AMD EPYC).", "a reference gas, relaxed in r²SCAN in VASP, with its vibrations, 3 runs (2 atoms): 197 to 272 s each on 16 vCPUs (AMD EPYC).", "a reference gas, relaxed in PBEsol in VASP, with its vibrations, 3 runs (2 atoms): 118 to 195 s each on 16 vCPUs (AMD EPYC).", "a reference gas, relaxed in RPBE in VASP, with its vibrations, 3 runs (2 atoms): 90 to 118 s each on 16 vCPUs (AMD EPYC).", "a reference gas, relaxed in r²SCAN+rVV10 in VASP, with its vibrations, 3 runs (2 atoms): 550 to 918 s each on 16 vCPUs (AMD EPYC).", "single points in r²SCAN and r²SCAN+rVV10 in VASP, with Bader charges by critic2, and r²SCAN's levels on the fine mesh, 4 runs (108 to 109 atoms): 1,360 to 3,741 s each on 32 vCPUs (AMD EPYC, Intel Xeon).", "a PBEsol single point in VASP, on the coarse mesh, 4 runs (108 to 109 atoms): 498 to 1,181 s each on 16 vCPUs (AMD EPYC, Intel Xeon).", "a RPBE single point in VASP, on the coarse mesh, 4 runs (108 to 109 atoms): 557 to 843 s each on 16 vCPUs (AMD EPYC, Intel Xeon).", "a search for forms and paths with the learned potential PET-MAD-S 1.6, which only proposes structures (109 atoms): 606 s on 8 vCPUs (AMD EPYC).", "a search for forms and paths with the learned potential PET-OMat-S 1.0, which only proposes structures (109 atoms): 2,272 s on 8 vCPUs (AMD EPYC).", "the choice of the next runs, with any further paths from the learned potential PET-MAD-S 1.6, 3 runs: 1 to 3 s each on 4 vCPUs (AMD EPYC, Intel Xeon).", "a r²SCAN single point in VASP, to screen a proposed structure, 4 runs (109 atoms): 754 to 1,024 s each on 16 vCPUs (AMD EPYC, Intel Xeon).", "a r²SCAN relaxation in VASP, with the guest's force constants (109 atoms): 1,728 s on 32 vCPUs (AMD EPYC).", "a r²SCAN search for a saddle in VASP, with the guest's force constants and a descent to its ends, 2 runs (109 atoms): 3,477 to 3,796 s each on 32 vCPUs (AMD EPYC).", "PBEsol single points in VASP, with and without spin, 2 runs (109 atoms): 1,850 to 2,138 s each on 16 vCPUs (Intel Xeon)."]}